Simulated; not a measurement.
{"what": "One Ar atom of 15 eV hits bare Si(100), with buckled dimers (p(2×2)), after adding 13.5 F per nm², along the normal, as an ion from a plasma would", "aimed_at": "a point 0.1 Å from the highest Si atom", "series": "Other records change one of the energy, the projectile, the angle, the aim and the surface.", "method": "Born–Oppenheimer dynamics on r²SCAN forces from plane-wave PAW DFT in VASP, at a cutoff of 400 eV, with the PAW files Si_GW, H_GW, F_GW_new and Ar_GW, the Γ point, Gaussian smearing of 0.08 eV and no dipole correction. Our script moved the atoms by velocity Verlet, with a varying time step. The slab was relaxed in r²SCAN, to forces of 0.04 eV/Å, and starts at rest, with no thermal or zero-point motion. The Ar arrives as a neutral atom with 15 eV far from the surface, and stands for an ion that has been neutralised on its way in. The atoms at the slab's back are on weak springs, with friction and a mass of at least 16 daltons, so that they take up the shock as a deep solid would. Atoms over 6.1 Å to the side of the first contact have a weaker friction, which takes up what would have spread sideways, unless the projectile has touched them or they're off their sites. Spin-polarised states are tried as atoms come loose. They're also tried every 70 steps while a bond is broken. If a trial's state is lower, and the atom or group that gains the moment is loose, that gets the difference back as motion, having been pulled back by too high a state. Otherwise the difference is lost. Whatever comes clear of the slab is taken out of the cell, and its energy is corrected for the rest of its way by calculating it and the slab apart. The run ends 60 fs after the last atom had 1 eV or was on its way out, or at a limit of time or steps. It goes on for up to 510 fs after the hardest collision while a halogen, or a projectile heavier than He, is driven in and most of the energy is potential, since it may then rebound. If a bond has changed, an atom other than H is over 2 Å from its place, or the slab has gained or lost an atom, it's then relaxed with its back held, which is a sudden quench.", "surface": "The slab was cut from the bulk crystal, with 7 atomic layers and an H-capped back. The lowest 2 layers and their H are held. The p(2×2) buckling stands in for the real face's closely related c(4×2). The modified layer is the lowest of 15,369 structures that a search on learned potentials tried, of which r²SCAN+rVV10 in our DFT code relaxed and ranked the best. It needn't be the form that a plasma leaves. For this impact it was repeated sideways, to 2 times the area. The cell is Si₁₁₂F₃₂H₃₂, over 236 Å², and 10.9 Å thick. Here only 64 atoms count as its back, and the rest are free. Before the impact, as judged by distance, 32 of the cell's 32 F atoms are already bonded to the host (as 4 SiF, 8 SiF₂ and 4 SiF₃).", "known_errors": "This is one trajectory, and no yield or mean. The first collision changes smoothly with the aim and the energy, but what leaves and what damage stays can change wholly with a shift of a few tenths of an Å, as a real surface's vibrations would bring. The surface is undamaged, where one under a plasma is soon disordered. The electrons stay in their ground state, so an ion's neutralisation energy and any heating of the electrons are left out. Along the part of its path that lies no more than 1 Å outside the slab, Lindhard and Scharff's formula puts the projectile's loss to them at 0.1 eV (under 1% of its energy), which is only a rough guide for so slow an atom. The usual cells' sizes and frictions were tested with the learned potential NEP89 and a ZBL repulsion, on 780 impacts of Ar at 25 to 75 eV on 13 surfaces, against cells of about 800 to 1,500 atoms, which for the amorphous ones were wider but no deeper. The projectile's fate was the same in 97%, and the energy that it kept differed by a mean 0.4% of the impact's. Where either cell lost an atom off its top, both lost as many in about 70%. The counts of broken bonds differed by 28% of their mean. This sort of impact hasn't been checked against measurements.", "doubts": ["Some of these results are doubtful; see the notes after them."], "depths": "Depths count down from the host's top, which is the highest atom of its own elements in the slab at rest, outside any loose molecule, and are negative above that. Bonds are judged by distance.", "first_atoms_near_the_line_of_flight_in_r²SCAN": [{"atom": "F", "depth_Å": -0.78, "off_the_line_by_Å": 1.3, "bonded_to": "1 Si", "its_shortest_bond_Å": 1.6, "Bader_charge_e": -0.83}, {"atom": "F", "depth_Å": -0.59, "off_the_line_by_Å": 1.5, "bonded_to": "1 Si", "its_shortest_bond_Å": 1.59, "Bader_charge_e": -0.83}, {"atom": "Si", "depth_Å": 0.0, "off_the_line_by_Å": 0.1, "bonded_to": "2 Si and 2 F", "its_shortest_bond_Å": 1.59, "Bader_charge_e": 1.69}, {"atom": "Si", "depth_Å": 2.37, "off_the_line_by_Å": 0.18, "bonded_to": "4 Si", "its_shortest_bond_Å": 2.33}], "outcome_in_r²SCAN": "The Ar is reflected, and keeps 1.85 eV (12.3% of its energy). Nothing else leaves within 286 fs. No bond is left broken or new.", "the_trajectory_in_r²SCAN": {"fs": 286, "steps": 113, "the_projectile's_greatest_depth_Å": -1.51, "its_closest_approaches_Å": {"F": 1.92, "Si": 1.71}, "what_came_clear": [{"what": "Ar", "through": "the top", "clear_after_fs": 137, "kinetic_energy_far_away_eV": 1.85, "degrees_from_the_normal": 21, "turned_by_degrees": 159, "cost_of_the_rest_of_its_way_when_taken_out_eV": 0.01}], "greatest_kinetic_energy_of_one_of_the_slab's_atoms_eV": {"Si": {"in_the_trajectory": 2.86, "from_a_head-on_collision_of_two_free_atoms": 14.54}, "F": {"in_the_trajectory": 2.84, "from_a_head-on_collision_of_two_free_atoms": 13.11}}, "where_the_energy_is_at_the_end_eV": {"the_motion_of_all_that_left": 1.85, "the_motion_of_all_that_stayed": 5.58, "potential_energy": 6.21, "taken_up_by_friction": 1.66, "lost_by_the_total's_error": -0.3}, "some_steps": {"columns": ["fs", "the projectile's depth, Å", "its kinetic energy, eV", "its nearest atom, Å", "the slab's kinetic energy, eV", "the potential energy, eV"], "rows": [[1.3, -3.76, 15.03, "F 3.25", 0.0, -0.03], [8.9, -3.12, 14.86, "F 2.67", 0.0, 0.14], [16.6, -2.48, 13.31, "F 2.17", 0.07, 1.61], [26.3, -1.8, 6.15, "Si 1.84", 2.27, 6.59], [30.1, -1.63, 2.96, "Si 1.72", 4.28, 7.78], [52.3, -1.65, 1.01, "Si 2.46", 8.52, 5.45], [75.4, -2.18, 1.72, "F 2.86", 4.79, 8.56], [96.4, -2.76, 1.85, "F 3.02", 5.0, 8.18], [117.4, -3.34, 1.86, "F 3.29", 4.96, 8.12], [158.2, null, null, null, 4.61, 8.2], [280.3, null, null, null, 5.74, 6.07]]}}, "the_hardest_collision": {"about": "The step with the greatest force on the projectile, before anything had left. Its potential energy counts from the slab at rest and the projectile far away, and is a single point in each method on r²SCAN's structures. ", "fs": 30.1, "depth_Å": -1.63, "nearest_atom": "Si", "distance_Å": 1.72, "r²SCAN_force_eV_per_Å": 21.9, "the_projectile's_kinetic_energy_eV": 2.96, "potential_energy_eV": {"r²SCAN": 7.78, "r²SCAN+rVV10": 7.64, "PBEsol": 7.29, "RPBE": 8.28}, "the_methods'_spread": "0.99 eV, which is 7% of the impact's energy"}, "starting_structure": {"about": "36 atoms at and beneath the first contact, relaxed in r²SCAN. All places are in Cartesian Å, with x and y from the aim, and z from the host's top. The line of flight crosses x = y = 0 at z = 0.00.", "cell": [[10.872, 10.872, 0.0], [-10.872, 10.872, 0.0], [0.0, 0.0, 24.9]], "r²SCAN_gap_on_these_k-points_eV": 1.62, "atoms": ["F -1.68 -3.01 0.98", "F 3.28 2.53 0.93", "F 1.29 -0.11 0.78", "F 1.56 -3.60 0.70", "F -0.86 1.23 0.59", "F -0.97 4.36 0.53", "F 4.32 -0.94 0.50", "F -3.47 1.03 0.39", "F 2.15 4.71 0.37", "F 4.20 -4.02 0.35", "Si -0.09 -0.03 0.00", "Si -1.03 -2.13 -0.19", "Si 2.54 3.30 -0.23", "F -4.46 -3.15 -0.53", "F 1.13 2.60 -0.54", "Si 1.05 -3.25 -0.78", "F -2.50 -4.98 -0.81", "Si -4.03 1.87 -0.85", "Si -1.37 4.74 -0.96", "F 2.97 0.66 -1.01", "Si 3.97 -0.62 -1.02", "Si 2.79 -2.31 -2.12", "Si -2.49 3.08 -2.14", "Si 0.28 -4.99 -2.16", "Si -5.19 0.40 -2.23", "Si 3.51 3.65 -2.31", "Si -1.87 -1.82 -2.35", "Si -0.17 -0.07 -2.37", "Si -3.75 -0.93 -3.48", "Si -1.14 1.74 -3.52", "Si -1.04 -3.63 -3.59", "Si 1.58 -0.97 -3.61", "Si 0.27 3.14 -4.81", "Si 2.95 0.48 -4.86", "Si -2.50 0.44 -4.92", "Si 0.29 -2.33 -5.00"]}, "notes_on_the_results": {"doubts": ["The total energy rose by up to 0.30 eV (2% of the impact's energy)."]}, "run_times": ["r²SCAN relaxation in VASP (176 atoms): 3,871 s on 32 vCPUs (AMD EPYC).", "single points of a free atom or molecule in VASP, in several spin states (r²SCAN) (1 atoms): 32 s on 16 vCPUs (AMD EPYC).", "a leg of a r²SCAN trajectory in VASP, 2 runs (177 atoms): 2,063 to 7,297 s each on 32 vCPUs (AMD EPYC, Intel Xeon).", "single points in VASP (r²SCAN, r²SCAN+rVV10, PBEsol, RPBE), 2 runs (176 to 177 atoms): 386 to 600 s each on 32 vCPUs (AMD EPYC, Intel Xeon).", "single points of a free atom or molecule in VASP, in several spin states (r²SCAN, r²SCAN+rVV10, PBEsol, RPBE) (1 atoms): 54 s on 16 vCPUs (AMD EPYC).", "r²SCAN single point in VASP, with Bader's charges by critic2 (176 atoms): 1,008 s on 32 vCPUs (AMD EPYC)."]}